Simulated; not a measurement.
{"formula": "Cs2Ba(O2)2", "space_group": "I-42d", "property": "effective masses", "method": {"name": "r²SCAN without spin–orbit coupling or phonons, as the bare bands' conductivity masses, averaged over each edge's carriers at 300 K", "program": "The DFT code and BoltzTraP2 26.3.1", "known_error": "We have no test on bands as narrow as its holes', whose masses depend strongly on the functional, and whose real carriers often hop as small polarons, while in our tests the electrons' masses of 12 semiconductors were 8% off HSE06's."}, "notes": ["A carrier's mass is the harmonic mean over directions.", "The distance to the next band is the least at one k-point, among the states within 0.1 eV of the edge.", "Coordinates of k are in the reciprocal axes of the conventional cell.", "The remaining notes are on the crystal's structure and ground state.", "The gap in r²SCAN is typically 20 to 30% too narrow, by our tests."], "structure": {"cell": {"a": 9.435, "c": 7.206}, "sites": [["Cs", "8d", 0.3533, 0.25, 0.125], ["Ba", "4a", 0, 0, 0], ["O", "16e", 0.0556, 0.2211, 0.222]], "relaxed_in": "r²SCAN", "starting_structure": "a guess, made by putting other elements into another crystal's structure, and relaxing or resizing it with learned potentials"}, "values": {"electron_mass_mₑ": 2.4, "electron_masses_by_direction_mₑ": {"in the ab plane": 4.7, "along c": 1.2}, "electron_density_of_states_mass_mₑ": 3.8, "effective_density_of_conduction_states_at_300_K_per_cm3": 1.9e+20, "conduction_bottom_at": "near k = (0.01, 0.01, 0.48)", "distance_to_the_next_conduction_band_eV": 0.3, "hole_mass_mₑ": 11, "hole_masses_by_direction_mₑ": {"in the ab plane": 29, "along c": 4.7}, "hole_density_of_states_mass_mₑ": 16, "effective_density_of_valence_states_at_300_K_per_cm3": 1.7e+21, "valence_top_at": "near k = (0.4, 0, 0)", "distance_to_the_next_valence_band_eV": 0.0}, "ground_state": {"method": "r²SCAN", "program": "dft", "energy_above_hull_meV_per_atom": 0, "magnetic_order": "none"}, "run_times": {"this_property": ["r²SCAN single point with band energies, 2 runs (14 atoms, 32 k-points): 11 s (bands at 2 k-points) and 29 s (bands at 27 k-points) on 4 vCPUs.", "r²SCAN single point with band energies, 4 runs (14 atoms, 32 k-points): from 10 s (bands at 58 k-points) to 28 s (bands at 320 k-points) on 16 vCPUs (AMD EPYC), summing to 80 s.", "BoltzTraP2, band interpolation and Boltzmann transport (14 atoms, 8 bands, 200 irreducible k-points): 5 s on 4 vCPUs (Intel Xeon).", "Together these used 24 vCPU-minutes."]}}